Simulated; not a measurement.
{"material": "F-43m BeTe(110) on F-43m YPtSb(110)", "family": "junctions of semiconductors and insulators", "design": {"substrate": "YPtSb", "film": "BeTe", "fit": 1}, "method": "One abrupt interface between two stoichiometric slabs in vacuum, at 0 K, with the film strained to the substrate. Indices are on the axes of each space group's standard setting. Each crystal was relaxed beforehand in r²SCAN+rVV10 in VASP. The learned potential PET-MAD ranked its faces and endings, and with D3 chose the arrangement, and but for magnetic metals and some other magnets set the film's thinning and inner displacements and each slab's far face, which DFT holds as they are. r²SCAN+rVV10 in our DFT code (PAW, 480 eV, dipole correction) relaxed up to 6 Å on each side of the interface, and the same atoms of each slab alone, for up to three pairs of endings. The values are those of the pair with the highest work of separation less the cost of its two cuts, which is the potential's less what the bare slabs gain in DFT. Band edges are those of the unstrained bulk crystals in HSE06, plus any spin–orbit shift from r²SCAN in VASP, lined up by the atoms' potentials in each slab's middle, and followed to the interface along any field there.", "check_against_measurements": {"summary": "The valence offsets were compared with published measurements on 103 pairs, whatever face was measured, and the conduction offsets on 40, many of them derived from measured gaps. They were 0.91 and 0.93 eV off (root mean square). Half of the valence offsets were within 0.38 eV, but 19 missed by over 1 eV, and the worst by 3.9 eV. Sorted afterwards, those with a face that is said to be made neutral by a partly filled plane, or with a warning of a field, did no better than predicting no change, and those with a gap of over 6 eV were about 1.2 eV off. The work and the dipole are unchecked. About a fifth of the library was added after this comparison: most of its magnets, ordered alloys and semimetals, every crystal of over 24 atoms, and those with Pr, Nd or a noble gas.", "properties": {"valence offset": {"bar": "missed, with a mean error in a change of 0.92 eV, against a bar of 0.35 and 1.76 for predicting no change", "least_change_taken_as_resolved": "0.95 eV"}, "conduction offset": {"bar": "missed, with a mean error in a change of 0.70 eV, against a bar of 0.35 and 1.42 for predicting no change", "least_change_taken_as_resolved": "0.95 eV"}}}, "known_limit": "Our DFT code often warns that a k-mesh, which is shifted off Γ, lacks the crystal's symmetry. For 107 bulk crystals with that warning, the HSE06 gaps were within 0.1 eV of VASP's. Its effect on the slabs is untested.", "warnings": ["Nothing tests how far the two crystals would react in time, or whether this interface could be grown. Other faces, endings or oxygen contents can give very different values."], "substrate": {"formula": "YPtSb", "space_group": "F-43m", "lattice_lengths_A": [6.566, 6.566, 6.566], "face": "(110)", "cells_in_the_ending": 1, "outer_planes_before_relaxing": "YPtSb, YPtSb at 2.3 Å", "on_the_relaxed_bare_face": "each element's outermost atom lies at a depth of 0.0 Å for Sb, 0.1 Å for Y and 0.3 Å for Pt", "hse06_gap_eV": 0.64, "r2scan_rvv10_gap_without_spin_orbit_coupling_eV": 0.53, "spin_orbit_coupling_included": true, "bare_ionisation_energy_eV": 3.62, "bare_electron_affinity_eV": 2.98}, "film": {"formula": "BeTe", "space_group": "F-43m", "lattice_lengths_A": [5.645, 5.645, 5.645], "face": "(110)", "cells_in_the_ending": 1, "outer_planes_before_relaxing": "BeTe, BeTe at 2.0 Å", "on_the_relaxed_bare_face": "each element's outermost atom lies at a depth of 0.0 Å for Te and 0.6 Å for Be", "note": "The lattice lengths are the unstrained crystal's, and the bare levels the strained film's.", "hse06_gap_eV": 2.38, "r2scan_rvv10_gap_without_spin_orbit_coupling_eV": 2.3, "spin_orbit_coupling_included": true, "bare_ionisation_energy_eV": 5.45, "bare_electron_affinity_eV": 3.06}, "fit": "4 cells of BeTe(110) on 3 of YPtSb(110), with [1-10] along [1-1-2], in 91.4 Å² and 170 atoms; the film is strained by +0.7% and +0.7% in the plane and −0.1% along its normal", "values": {"valence_offset_eV": -1.22, "conduction_offset_eV": 0.52, "work_of_separation_J_per_m2": 0.77, "shortest_distance_across_A": 2.24, "interface_dipole_eV": 0.6, "alignment": "straddling (type I), with the lower conduction edge in YPtSb and the higher valence edge in YPtSb"}, "standard_errors": {}, "definitions": {"valence_offset_eV": "The film's valence edge less the substrate's.", "conduction_offset_eV": "The film's conduction edge less the substrate's.", "work_of_separation_J_per_m2": "The energy to part the interface into two relaxed slabs, with the film still strained.", "shortest_distance_across_A": "The shortest distance between an atom of the substrate and one of the film.", "interface_dipole_eV": "How far joining raises the film's levels against the substrate's, from where a common vacuum level puts them."}, "search": ["the learned potential PET-MAD, with D3's dispersion, relaxed 32 placings, and has a work of separation of 0.84 J/m² for this one", "YPtSb ends, before relaxing and in one cell of its face, in YPtSb, YPtSb at 2.3 Å", "BeTe ends, before relaxing and in one cell of its face, in BeTe, BeTe at 2.0 Å"], "other_endings": [], "bonding": "shortest distance across 2.24 Å (Be–Pt, the film's atom first); contacts within 1.17 times their covalent radii and 0.7 Å of both atoms' shortest: Be–Pt 2.2 per nm² at 2.24–2.28 Å, Be–Sb 1.1 per nm² at 2.70 Å, Te–Pt 2.2 per nm² at 2.78–2.83 Å, Te–Y 4.4 per nm² at 2.93–3.42 Å, Te–Sb 1.1 per nm² at 3.02 Å, Be–Y 2.2 per nm² at 3.05–3.08 Å", "structure": {"cell_A": [[4.643, 6.566, 0.0], [-9.285, 6.566, 0.0], [0.0, 0.0, 56.0]], "symbols": "Y Pt Sb Y Pt Sb Y Pt Sb Y Pt Sb Y Pt Sb Y Pt Sb Y Pt Sb Y Pt Sb Y Pt Sb Y Pt Sb Y Pt Sb Y Pt Sb Y Pt Sb Y Pt Sb Y Pt Sb Y Pt Sb Y Pt Sb Y Pt Sb Y Pt Sb Y Pt Sb Y Pt Sb Y Pt Sb Y Pt Sb Y Pt Sb Y Pt Sb Y Pt Sb Y Pt Sb Y Pt Sb Y Pt Sb Y Pt Sb Be Te Be Te Be Te Be Te Be Te Be Te Be Te Be Te Be Te Be Te Be Te Be Te Be Te Be Te Be Te Be Te Be Te Be Te Be Te Be Te Be Te Be Te Be Te Be Te Be Te Be Te Be Te Be Te Be Te Be Te Be Te Be Te Be Te Be Te Be Te Be Te Be Te Be Te Be Te Be Te", "substrate_atoms": 90, "positions_from_the_learned_potential_A": [[-2.32, 9.84, 7.47], [-4.64, 11.52, 7.66], [-2.32, 6.56, 7.37], [-4.64, 6.59, 9.79], [-2.32, 8.24, 9.77], [-4.64, 9.83, 9.8], [-2.32, 9.85, 12.11], [-4.64, 11.49, 12.11], [-2.32, 6.57, 12.11], [-4.64, 13.13, 14.43], [-2.32, 8.21, 14.43], [-4.64, 9.85, 14.43], [-2.32, 9.85, 16.75], [-4.64, 11.49, 16.75], [-2.32, 6.57, 16.75], [-4.64, 6.57, 19.07], [-2.32, 8.21, 19.07], [-4.64, 9.85, 19.07], [-2.32, 9.85, 21.39], [-4.64, 11.49, 21.39], [-6.96, 6.57, 21.39], [-4.64, 6.57, 23.71], [-2.32, 8.21, 23.71], [-4.64, 9.85, 23.71], [-2.31, 9.8, 26.16], [-4.61, 11.48, 26.02], [-2.34, 6.6, 26.11], [-4.85, 6.53, 28.39], [-2.2, 8.12, 28.53], [-4.88, 9.91, 28.42], [-6.96, 9.84, 7.47], [0.0, 4.96, 7.66], [-6.96, 6.56, 7.37], [0.0, 0.02, 9.79], [-6.97, 8.24, 9.77], [-0.0, 3.27, 9.8], [2.32, 3.28, 12.11], [0.0, 4.92, 12.11], [-6.96, 6.57, 12.11], [-0.0, 6.57, 14.43], [-6.96, 8.21, 14.43], [0.0, 3.28, 14.43], [-6.96, 9.85, 16.75], [-0.0, 4.92, 16.75], [-6.96, 6.57, 16.75], [0.0, 0.0, 19.07], [-6.96, 8.21, 19.07], [0.0, 3.28, 19.07], [-6.96, 9.85, 21.39], [-0.0, 4.92, 21.39], [2.32, 6.57, 21.39], [0.0, 0.0, 23.71], [-6.96, 8.21, 23.71], [-0.0, 3.28, 23.71], [2.34, 3.36, 25.93], [0.0, 5.04, 26.13], [-6.97, 6.55, 25.98], [-4.47, 12.97, 28.39], [-7.04, 8.22, 28.23], [-0.01, 3.11, 28.02], [-2.32, 3.27, 7.47], [-4.64, 4.96, 7.66], [2.32, 6.56, 7.37], [0.0, 6.59, 9.79], [-2.32, 1.68, 9.77], [-0.0, 9.83, 9.8], [-2.32, 3.28, 12.11], [-4.64, 4.92, 12.11], [2.32, 6.57, 12.11], [-4.64, 6.57, 14.43], [2.32, 8.21, 14.43], [-0.0, 9.85, 14.43], [-2.32, 3.28, 16.75], [-4.64, 4.92, 16.75], [2.32, 6.57, 16.75], [-0.0, 6.57, 19.07], [-2.32, 1.64, 19.07], [-0.0, 9.85, 19.07], [-2.32, 3.28, 21.39], [-4.64, 4.92, 21.39], [-2.32, 6.57, 21.39], [-0.0, 6.57, 23.71], [2.32, 8.21, 23.71], [-4.64, 3.28, 23.71], [-2.34, 3.35, 25.93], [-4.68, 4.93, 26.05], [2.36, 6.59, 26.02], [0.12, 6.52, 28.54], [-2.21, 1.6, 28.17], [-4.36, 3.25, 28.4], [-0.62, 5.31, 48.01], [-2.68, 4.3, 48.63], [-3.75, 5.06, 46.57], [0.89, 4.24, 46.5], [-0.29, 5.07, 44.51], [-2.6, 4.25, 44.53], [-3.76, 5.07, 42.55], [0.88, 4.24, 42.55], [-0.28, 5.07, 40.56], [-2.6, 4.24, 40.55], [-3.76, 5.07, 38.56], [0.88, 4.24, 38.56], [-0.28, 5.07, 36.57], [-2.6, 4.24, 36.57], [-3.75, 5.01, 34.58], [0.84, 4.3, 34.56], [-0.39, 5.14, 32.61], [-2.6, 4.08, 32.56], [-4.02, 4.74, 30.71], [0.86, 4.25, 30.69], [-5.26, 8.59, 48.01], [-7.32, 7.59, 48.63], [0.89, 1.78, 46.57], [-3.75, 7.52, 46.5], [-4.93, 8.36, 44.51], [-7.25, 7.53, 44.53], [0.88, 1.78, 42.55], [-3.76, 7.53, 42.55], [-4.92, 8.35, 40.56], [-7.24, 7.53, 40.55], [0.88, 1.78, 38.56], [-3.76, 7.53, 38.56], [-4.92, 8.35, 36.57], [-7.24, 7.53, 36.57], [0.88, 1.86, 34.6], [-3.71, 7.47, 34.63], [-4.85, 8.31, 32.7], [-7.19, 7.64, 32.63], [-7.57, 8.49, 30.37], [-3.47, 7.23, 30.88], [1.7, 8.59, 48.01], [-0.36, 7.59, 48.63], [-1.43, 8.35, 46.57], [3.21, 7.52, 46.5], [2.03, 8.36, 44.51], [-0.28, 7.53, 44.53], [-1.44, 8.35, 42.55], [3.21, 7.53, 42.55], [2.04, 8.35, 40.56], [-0.28, 7.53, 40.55], [-1.44, 8.35, 38.56], [3.21, 7.53, 38.56], [2.04, 8.35, 36.57], [-0.28, 7.53, 36.57], [-1.43, 8.36, 34.57], [3.25, 7.48, 34.61], [2.08, 8.22, 32.66], [-0.26, 7.61, 32.5], [-1.43, 8.77, 30.55], [3.16, 7.28, 30.66], [-2.94, 11.87, 48.01], [-5.0, 10.87, 48.63], [3.21, 5.06, 46.57], [-1.43, 10.81, 46.5], [-2.61, 11.64, 44.51], [-4.93, 10.81, 44.53], [3.2, 5.07, 42.55], [-1.44, 10.81, 42.55], [-2.6, 11.63, 40.56], [-4.92, 10.81, 40.55], [3.2, 5.07, 38.56], [-1.44, 10.81, 38.56], [-2.6, 11.63, 36.57], [-4.92, 10.81, 36.57], [3.18, 5.04, 34.61], [-1.44, 10.82, 34.61], [-7.35, 5.22, 32.79], [-4.92, 10.75, 32.65], [3.28, 4.78, 30.56], [-6.41, 4.61, 30.75]], "relaxed_positions_A": [[-2.32, 9.84, 7.47], [-4.64, 11.52, 7.66], [-2.32, 6.56, 7.37], [-4.64, 6.59, 9.79], [-2.32, 8.24, 9.77], [-4.64, 9.83, 9.8], [-2.32, 9.85, 12.11], [-4.64, 11.49, 12.11], [-2.32, 6.57, 12.11], [-4.64, 13.13, 14.43], [-2.32, 8.21, 14.43], [-4.64, 9.85, 14.43], [-2.32, 9.85, 16.75], [-4.64, 11.49, 16.75], [-2.32, 6.57, 16.75], [-4.64, 6.57, 19.07], [-2.32, 8.21, 19.07], [-4.64, 9.85, 19.07], [-2.32, 9.85, 21.39], [-4.64, 11.49, 21.39], [-6.96, 6.57, 21.39], [-4.64, 6.57, 23.71], [-2.32, 8.21, 23.71], [-4.64, 9.85, 23.71], [-2.33, 9.8, 26.18], [-4.6, 11.46, 25.98], [-2.34, 6.59, 26.14], [-4.89, 6.53, 28.42], [-2.14, 8.11, 28.52], [-4.89, 9.88, 28.42], [-6.96, 9.84, 7.47], [0.0, 4.96, 7.66], [-6.96, 6.56, 7.37], [0.0, 0.02, 9.79], [-6.97, 8.24, 9.77], [-0.0, 3.27, 9.8], [2.32, 3.28, 12.11], [0.0, 4.92, 12.11], [-6.96, 6.57, 12.11], [0.0, 6.57, 14.43], [-6.96, 8.21, 14.43], [0.0, 3.28, 14.43], [-6.96, 9.85, 16.75], [0.0, 4.92, 16.75], [-6.96, 6.57, 16.75], [0.0, 0.0, 19.07], [-6.96, 8.21, 19.07], [0.0, 3.28, 19.07], [-6.96, 9.85, 21.39], [0.0, 4.92, 21.39], [2.32, 6.57, 21.39], [0.0, 0.0, 23.71], [-6.96, 8.21, 23.71], [0.0, 3.28, 23.71], [2.35, 3.33, 25.96], [0.01, 5.0, 26.08], [-6.97, 6.56, 25.98], [-4.51, 12.94, 28.35], [-7.08, 8.16, 28.27], [0.0, 3.11, 28.02], [-2.32, 3.27, 7.47], [-4.64, 4.96, 7.66], [2.32, 6.56, 7.37], [0.0, 6.59, 9.79], [-2.32, 1.68, 9.77], [-0.0, 9.83, 9.8], [-2.32, 3.28, 12.11], [-4.64, 4.92, 12.11], [2.32, 6.57, 12.11], [-4.64, 6.57, 14.43], [2.32, 8.21, 14.43], [0.0, 9.85, 14.43], [-2.32, 3.28, 16.75], [-4.64, 4.92, 16.75], [2.32, 6.57, 16.75], [0.0, 6.57, 19.07], [-2.32, 1.64, 19.07], [0.0, 9.85, 19.07], [-2.32, 3.28, 21.39], [-4.64, 4.92, 21.39], [-2.32, 6.57, 21.39], [0.0, 6.57, 23.71], [2.32, 8.21, 23.71], [-4.64, 3.28, 23.71], [-2.35, 3.34, 25.95], [-4.68, 4.93, 26.05], [2.35, 6.57, 26.02], [0.14, 6.52, 28.51], [-2.22, 1.6, 28.18], [-4.36, 3.25, 28.43], [-0.61, 5.29, 48.05], [-2.67, 4.28, 48.68], [-3.74, 5.04, 46.61], [0.9, 4.22, 46.54], [-0.28, 5.05, 44.56], [-2.59, 4.23, 44.58], [-3.75, 5.04, 42.59], [0.9, 4.22, 42.59], [-0.27, 5.04, 40.6], [-2.59, 4.22, 40.6], [-3.75, 5.04, 38.6], [0.9, 4.22, 38.6], [-0.27, 5.04, 36.61], [-2.59, 4.22, 36.61], [-3.74, 5.0, 34.59], [0.84, 4.28, 34.6], [-0.35, 5.11, 32.6], [-2.59, 4.07, 32.57], [-4.03, 4.69, 30.69], [0.89, 4.24, 30.67], [-5.25, 8.57, 48.05], [-7.31, 7.57, 48.68], [0.9, 1.76, 46.61], [-3.74, 7.5, 46.54], [-4.92, 8.34, 44.56], [-7.23, 7.51, 44.58], [0.89, 1.76, 42.59], [-3.75, 7.5, 42.59], [-4.91, 8.33, 40.6], [-7.23, 7.5, 40.6], [0.89, 1.76, 38.6], [-3.75, 7.5, 38.6], [-4.91, 8.33, 36.61], [-7.23, 7.5, 36.61], [0.89, 1.83, 34.64], [-3.7, 7.46, 34.65], [-4.85, 8.3, 32.69], [-7.2, 7.6, 32.69], [-7.81, 8.27, 30.38], [-3.44, 7.22, 30.87], [1.72, 8.57, 48.05], [-0.35, 7.57, 48.68], [-1.42, 8.33, 46.61], [3.22, 7.5, 46.54], [2.04, 8.34, 44.56], [-0.27, 7.51, 44.58], [-1.43, 8.33, 42.59], [3.22, 7.5, 42.59], [2.05, 8.33, 40.6], [-0.26, 7.5, 40.6], [-1.43, 8.33, 38.6], [3.22, 7.5, 38.6], [2.05, 8.33, 36.61], [-0.26, 7.5, 36.61], [-1.41, 8.34, 34.6], [3.25, 7.47, 34.66], [2.11, 8.21, 32.68], [-0.23, 7.59, 32.53], [-1.41, 8.77, 30.58], [3.26, 7.31, 30.69], [-2.93, 11.85, 48.05], [-4.99, 10.85, 48.68], [3.22, 5.04, 46.61], [-1.42, 10.79, 46.54], [-2.6, 11.62, 44.56], [-4.91, 10.79, 44.58], [3.21, 5.04, 42.59], [-1.42, 10.79, 42.59], [-2.59, 11.61, 40.6], [-4.91, 10.79, 40.6], [3.21, 5.04, 38.6], [-1.42, 10.79, 38.6], [-2.59, 11.61, 36.61], [-4.91, 10.79, 36.61], [3.18, 5.02, 34.63], [-1.43, 10.79, 34.65], [-7.34, 5.19, 32.83], [-4.93, 10.73, 32.68], [3.31, 4.78, 30.54], [-6.42, 4.58, 30.78]], "largest_force_eV_per_A": 0.016}, "run_times": ["structure search with the learned potential PET-MAD and D3 (170 atoms): 236 s on 16 vCPUs (AMD EPYC).", "r²SCAN+rVV10 potentials and edges of a bulk crystal in our DFT code, 2 runs (2 to 3 atoms): 4 to 6 s each on 16 vCPUs (AMD EPYC).", "HSE06 band edges of a bulk crystal in our DFT code, 2 runs (2 to 3 atoms): 6 to 9 s each on 16 vCPUs (AMD EPYC, Intel Xeon).", "r²SCAN+rVV10 relaxation of a slab in our DFT code, 3 runs (80 to 170 atoms): 26 to 403 s each on 16 vCPUs (AMD EPYC).", "r²SCAN+rVV10 single point of a slab in our DFT code, 3 runs (80 to 170 atoms): 35 to 278 s each on 16 vCPUs (AMD EPYC, Intel Xeon)."]}